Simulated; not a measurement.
{"series": "Pairs of F on a site of O with a defect on a site of Be in wurtzite BeO, at the charge 0", "what_changes": "the partner", "about": "These values are gathered from the members' own records, and the series may have further members that aren't given here. A pair of members is compared in the methods that have both. The methods disagree on it if two put it in opposite orders, each by more than any stated margin, and it's otherwise too close to tell if one is within that margin. Signs are counted likewise. A percentage is null where the mean size is within the margin. Agreement between methods doesn't show that they're right.", "quantities": [{"quantity": "the relaxation volume, in Å³", "methods_and_checks": ["Plane-wave PAW DFT, from supercells' stresses, with each method on its own lattice. Against measurements, and as a share of their mean size, HSE06 missed the volumes of 12 dopants in Si, Ge, GaAs and diamond by 20% on average, the pressure shifts of 16 levels in Si, Ge, GaAs and InP by 19%, and the traceless dipoles of 6 defects in Si and diamond by 26%, with every clear sign right. Most of those levels' shifts are largely the band's own. No other host was checked, and so no oxide or nitride."], "members": [{"member": "B on a site of Be", "HSE06": 5.2, "DD-r²SCAN": 5.1, "r²SCAN": 5.3}, {"member": "Li on a site of Be", "HSE06": 5.2, "DD-r²SCAN": 4.9, "r²SCAN": 5.0, "HSEsol": 4.9}, {"member": "a vacancy of Be", "HSE06": 2.9, "DD-r²SCAN": 2.9, "HSEsol": 2.5}], "agreement": {"margin": 0.7, "all methods": {"on_each_member's_sign": {"agree": 3, "disagree": 0}, "on_each_pair's_order": {"agree": 2, "disagree": 0, "too_close_to_tell": 1}}, "DD-r²SCAN against HSE06": {"on_each_member's_sign": {"agree": 3, "disagree": 0}, "on_each_pair's_order": {"agree": 2, "disagree": 0, "too_close_to_tell": 1}, "mean_difference": -0.133, "mean_absolute_difference_as_percent_of_the_mean_size": 3.0, "mean_absolute_difference_in_changes_between_members_as_percent_of_their_mean_size": 13.0}, "r²SCAN against HSE06": {"on_each_member's_sign": {"agree": 2, "disagree": 0}, "on_each_pair's_order": {"agree": 0, "disagree": 0, "too_close_to_tell": 1}, "mean_difference": -0.05, "mean_absolute_difference_as_percent_of_the_mean_size": 2.9, "mean_absolute_difference_in_changes_between_members_as_percent_of_their_mean_size": null}, "HSEsol against HSE06": {"on_each_member's_sign": {"agree": 2, "disagree": 0}, "on_each_pair's_order": {"agree": 1, "disagree": 0}, "mean_difference": -0.35, "mean_absolute_difference_as_percent_of_the_mean_size": 8.6, "mean_absolute_difference_in_changes_between_members_as_percent_of_their_mean_size": 4.3}}}]}